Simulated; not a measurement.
{"series": "Thermal ALD on NiSi(010) from Ni(iPr-dad)2", "what_changes": "the co-reactant", "about": "These values are gathered from the members' own records, and the series may have further members that aren't given here. A pair of members is compared in the methods that have both. The methods disagree on it if two put it in opposite orders, each by more than any stated margin, and it's otherwise too close to tell if one is within that margin. Signs are counted likewise. A percentage is null where the mean size is within the margin. Agreement between methods doesn't show that they're right.", "quantities": [{"quantity": "the lowest temperature at which the film grows, limited or not, in K", "methods_and_checks": ["Our own mean-field simulations of thermal ALD on one face of the film, every 25 °C from 50 to 650 °C, with rate constants from plane-wave DFT: rev-vdW-DF2's structures and vibrations, and each functional's single points. Doses are 10 Pa of the precursor for 2 s and 100 Pa of each co-reactant for 10 s. optB88-vdW is close kin to rev-vdW-DF2, and RPBE has no dispersion, which can give a molecule a false barrier to landing. The model has only the film's own surface and buries free carbon only where a quantity says so, so it can miss the decomposition that ends a real window. It assumes that by-products never return, so that an uphill cycle can run, that a dose of Si or B limits itself, and that just one layer of a compound film can react in a cycle, and mixes freely. It also assumes that H and a co-reactant's own species don't crowd the precursor's, though in DFT's layers they do. Many windows rest on that, so a note gives rev-vdW-DF2's value with shared crowding where it differs. Each cycle has its own list of steps, whose choice can change a carbon-bearing precursor's growth hundreds of times, and decide whether there is any. A full layer can jam, since a step's products need their whole size in it, which can give a false lack of growth. Growth can be very sensitive to those sizes: making one residue 7% smaller cut one cycle's a hundredfold, and giving fragments that differ only in H their own sizes, in place of one, moved some onsets by over 200 K, in several functionals alike. Growth counts as the film's where it's near its composition, the precursor doesn't go on depositing with its residues, and no one foreign solid stays favoured, with over one atom a nm² of its foreign elements on the face, through all the doses (in unlimited growth, the precursor's) of the last cycle, or of most of the last ones where they swing. One usually is after some dose, so a real film may be impure. Growth doesn't count as self-limited where a longer dose of the precursor, or of a co-reactant with Al or Zn, was found to raise the deposit steeply, to several layers. All four functionals put every checked deposition from a halide, a carbonyl or RuO4 too far uphill, by about half of its enthalpy's mean size, so a lack of growth, or etching, may be false even where they agree. This model missed our pass mark against published processes (70% of each outcome right, and temperatures within 50 K, better than guessing their median and 75% in order). So did an earlier version, whose cases guided its changes. It ran at its own doses, on flat faces, and is fitted to no case, but wasn't built blind to any. Growth counted, self-limited or not, at any temperature that the paper tried, unless one foreign solid stayed favoured. The figures are rev-vdW-DF2's. Its new cases are too few for a pass. Of 6 processes that grew the metal, it grew it in 3, but all of those are just old cases with one more dose. In 6 that grew an oxide or a nitride, it grew no metal, but nothing else either. For 7 precursors, its temperatures of decomposition were a mean 219 K from the published ones (42% of the absolute temperature; +162 K with its sign), or 120 K (23%; +40 K) if their carbon can become graphite, against 85 K for guessing their median. Many of the published ones are only upper bounds, and one is disputed. On the old cases, which are no test of the changes, it grew the metal in 19 of the 24 that did (RPBE in 4, and rev-vdW-DF2 in 2 if every adsorbate crowds every other), and wrongly in 3 of the 11 that didn't. It was off by 78 K (16%; +58 K) in 18 lowest reported temperatures of growth, against 47 K for guessing, and by 267 K (50%; +255 K) in 8 of decomposition, or 126 K (24%; +37 K) with graphite, against 86 K. Temperatures outside 50 to 650 °C count as those ends, and without graphite 9 of the 15 precursors didn't decompose below 650 °C. Most of the processes that grew the metal burn the ligands of Ru, Rh or Ir, and none confirms the model's growth from a chloride, or of a silicide or an aluminide. The model also missed our pass mark on published processes for Co, Cu, Ni, Pt, W and four nitrides, with no silicide or aluminide among them. They were listed beforehand, but the model was then changed after runs on closely related cycles, and a few weren't calculated. In rev-vdW-DF2 it grew the metal in 13 of 15 that did (7 if every adsorbate crowds every other, and 4 in RPBE), though two of those were only a Cu precursor's own decomposition. The count stayed at 13 until more of nitrogen's steps were added, which made it 14, but that came after these results had been seen, so the gain is no test. It grew the metal in just 2 of 12 more that had been set aside as poorer tests. It grew a conducting nitride in 2 of 10 that did, and only from 450 °C. Of 28 that gave an oxide, another nitride or nothing, it wrongly grew the conductor in 11 (4 with that crowding), and nothing in 14. With O₂ or O₃ as the only co-reactant, all 12 processes of Co, Cu, Ni and W really gave oxides, but it gave the metal in 7. It was off by a mean 122 K (23% of the absolute temperature; +89 K with its sign) in 11 lowest reported temperatures of growth, most of all on the nitrides, against 79 K for guessing their median. In 11 temperatures of decomposition, many only bounds and none on Cu or Ni, it was off by 264 K (51%; +264 K), or 135 K (26%; +84 K) with graphite, against 66 K. Those figures count as 650 °C the 2 that didn't grow below that, and the 7 that didn't decompose (1 with graphite)."], "members": [{"member": "Si2Cl6 and then H2", "note": "None up to 923 K in rev-vdW-DF2, optB88-vdW and RPBE. The cycles already deposit from 548 K in rev-vdW-DF2 (solid Si3N4), 598 K in r²SCAN+rVV10 (solid Si3N4) and 648 K in optB88-vdW (solid Si3N4), and only the favouring of that solid keeps this from counting. How much of it would form wasn't calculated. At 550 °C in r²SCAN+rVV10 the deposit's ratio of Si to Ni is over an eighth off 1, so some or all of it is another silicide or the metal, though it counts as NiSi. Any metal from the precursor by itself grows at this compound face's rates, though it would soon cover the face, so such growth may be false. The precursor's carbon has no sink in the model's main runs, so any that stays shuts the face, and limits the growth by assumption. A lack of deposition by the precursor alone, or a window's upper end, is therefore no sign that it's stable. In the other limit, if its carbon can also become graphite with no barrier, which may be too easy, the precursor alone first goes on depositing at 625 °C in rev-vdW-DF2. Only bare C atoms and chains become graphite, so any other fragments can jam the face, and delay that by over 100 K. Growth counts as self-limited at 225 to 425 °C in RPBE, though it's unlimited at a lower temperature. Only thresholds tell the two apart, so it may still rise in step with the dose.", "r²SCAN+rVV10": 823.0}, {"member": "Si2H6", "note": "None up to 923 K in rev-vdW-DF2, r²SCAN+rVV10, optB88-vdW and RPBE. Any metal from the precursor by itself grows at this compound face's rates, though it would soon cover the face, so such growth may be false. The precursor's carbon has no sink in the model's main runs, so any that stays shuts the face, and limits the growth by assumption. A lack of deposition by the precursor alone, or a window's upper end, is therefore no sign that it's stable. In the other limit, if its carbon can also become graphite with no barrier, which may be too easy, the precursor alone first goes on depositing at 625 °C in rev-vdW-DF2. Only bare C atoms and chains become graphite, so any other fragments can jam the face, and delay that by over 100 K. Growth counts as self-limited at 225 °C in RPBE, though it's unlimited at a lower temperature. Only thresholds tell the two apart, so it may still rise in step with the dose. Near or below the simulated amounts of N*, DFT's layers rebuild the face or react, so their saturation is unsure, and a real face may go on reacting."}, {"member": "Si3H8", "note": "None up to 923 K in rev-vdW-DF2, r²SCAN+rVV10, optB88-vdW and RPBE. How much of it would form wasn't calculated. Any metal from the precursor by itself grows at this compound face's rates, though it would soon cover the face, so such growth may be false. The precursor's carbon has no sink in the model's main runs, so any that stays shuts the face, and limits the growth by assumption. A lack of deposition by the precursor alone, or a window's upper end, is therefore no sign that it's stable. In the other limit, if its carbon can also become graphite with no barrier, which may be too easy, the precursor alone first goes on depositing at 625 °C in rev-vdW-DF2. Only bare C atoms and chains become graphite, so any other fragments can jam the face, and delay that by over 100 K. Growth counts as self-limited at 225 °C in RPBE, though it's unlimited at a lower temperature. Only thresholds tell the two apart, so it may still rise in step with the dose. Near or below the simulated amounts of N*, DFT's layers rebuild the face or react, so their saturation is unsure, and a real face may go on reacting."}, {"member": "SiCl4 and then H2", "note": "None up to 923 K in rev-vdW-DF2, r²SCAN+rVV10, optB88-vdW and RPBE. How much of it would form wasn't calculated. Any metal from the precursor by itself grows at this compound face's rates, though it would soon cover the face, so such growth may be false. The precursor's carbon has no sink in the model's main runs, so any that stays shuts the face, and limits the growth by assumption. A lack of deposition by the precursor alone, or a window's upper end, is therefore no sign that it's stable. In the other limit, if its carbon can also become graphite with no barrier, which may be too easy, the precursor alone first goes on depositing at 625 °C in rev-vdW-DF2. Only bare C atoms and chains become graphite, so any other fragments can jam the face, and delay that by over 100 K. Growth counts as self-limited at 225 to 425 °C in RPBE, though it's unlimited at a lower temperature. Only thresholds tell the two apart, so it may still rise in step with the dose. At 225 °C in rev-vdW-DF2, where no growth is given, Ni starts to deposit within 200 more cycles, though perhaps not as the pure film. A functional was run so long at one temperature at most, so growth may start late at others too. Near or below the simulated amounts of Ni*, DFT's layers rebuild the face or react, so their saturation is unsure, and a real face may go on reacting."}, {"member": "SiH2Cl2", "note": "None up to 923 K in rev-vdW-DF2, r²SCAN+rVV10 and optB88-vdW. At 350 and 475 to 500 °C in RPBE the deposit's ratio of Si to Ni is over an eighth off 1, so some or all of it is another silicide or the metal, though it counts as NiSi. Any metal from the precursor by itself grows at this compound face's rates, though it would soon cover the face, so such growth may be false. The precursor's carbon has no sink in the model's main runs, so any that stays shuts the face, and limits the growth by assumption. A lack of deposition by the precursor alone, or a window's upper end, is therefore no sign that it's stable. In the other limit, if its carbon can also become graphite with no barrier, which may be too easy, the precursor alone first goes on depositing at 625 °C in rev-vdW-DF2. Only bare C atoms and chains become graphite, so any other fragments can jam the face, and delay that by over 100 K. Growth counts as self-limited at 225 to 400 °C in RPBE, though it's unlimited at a lower temperature. Only thresholds tell the two apart, so it may still rise in step with the dose. Near or below the simulated amounts of N*, DFT's layers rebuild the face or react, so their saturation is unsure, and a real face may go on reacting."}, {"member": "SiH2I2", "note": "None up to 923 K in rev-vdW-DF2, r²SCAN+rVV10 and optB88-vdW. At 425 to 450 °C in RPBE the deposit's ratio of Si to Ni is over an eighth off 1, so some or all of it is another silicide or the metal, though it counts as NiSi. Any metal from the precursor by itself grows at this compound face's rates, though it would soon cover the face, so such growth may be false. The precursor's carbon has no sink in the model's main runs, so any that stays shuts the face, and limits the growth by assumption. A lack of deposition by the precursor alone, or a window's upper end, is therefore no sign that it's stable. In the other limit, if its carbon can also become graphite with no barrier, which may be too easy, the precursor alone first goes on depositing at 625 °C in rev-vdW-DF2. Only bare C atoms and chains become graphite, so any other fragments can jam the face, and delay that by over 100 K. Growth counts as self-limited at 225 to 400 °C in RPBE, though it's unlimited at a lower temperature. Only thresholds tell the two apart, so it may still rise in step with the dose. Near or below the simulated amounts of N*, DFT's layers rebuild the face or react, so their saturation is unsure, and a real face may go on reacting."}, {"member": "SiH3CH3", "note": "None up to 923 K in rev-vdW-DF2, r²SCAN+rVV10, optB88-vdW and RPBE. Any metal from the precursor by itself grows at this compound face's rates, though it would soon cover the face, so such growth may be false. The precursor's carbon has no sink in the model's main runs, so any that stays shuts the face, and limits the growth by assumption. A lack of deposition by the precursor alone, or a window's upper end, is therefore no sign that it's stable. In the other limit, if its carbon can also become graphite with no barrier, which may be too easy, the precursor alone first goes on depositing at 625 °C in rev-vdW-DF2. Only bare C atoms and chains become graphite, so any other fragments can jam the face, and delay that by over 100 K."}, {"member": "SiH3Cl", "note": "None up to 923 K in rev-vdW-DF2, r²SCAN+rVV10, optB88-vdW and RPBE. Any metal from the precursor by itself grows at this compound face's rates, though it would soon cover the face, so such growth may be false. The precursor's carbon has no sink in the model's main runs, so any that stays shuts the face, and limits the growth by assumption. A lack of deposition by the precursor alone, or a window's upper end, is therefore no sign that it's stable. In the other limit, if its carbon can also become graphite with no barrier, which may be too easy, the precursor alone first goes on depositing at 625 °C in rev-vdW-DF2. Only bare C atoms and chains become graphite, so any other fragments can jam the face, and delay that by over 100 K. Growth counts as self-limited at 225 to 250 °C in RPBE, though it's unlimited at a lower temperature. Only thresholds tell the two apart, so it may still rise in step with the dose. Near or below the simulated amounts of N*, DFT's layers rebuild the face or react, so their saturation is unsure, and a real face may go on reacting."}, {"member": "SiH3N(CH3)2", "note": "None up to 923 K in rev-vdW-DF2, r²SCAN+rVV10 and optB88-vdW. At 375 to 400 °C in RPBE the deposit's ratio of Si to Ni is over an eighth off 1, so some or all of it is another silicide or the metal, though it counts as NiSi. Any metal from the precursor by itself grows at this compound face's rates, though it would soon cover the face, so such growth may be false. At 400 to 450 °C in rev-vdW-DF2; 525 °C in r²SCAN+rVV10; 350 to 400 °C in optB88-vdW; 275 to 375 °C in RPBE the deposit rises in step with the precursor's dose, though the precursor alone deposits almost nothing. That run has only the shared steps, and may crowd the precursor's own O, N or Si differently, so either result may be false. The precursor's carbon has no sink in the model's main runs, so any that stays shuts the face, and limits the growth by assumption. A lack of deposition by the precursor alone, or a window's upper end, is therefore no sign that it's stable. In the other limit, if its carbon can also become graphite with no barrier, which may be too easy, the precursor alone first goes on depositing at 625 °C in rev-vdW-DF2. Only bare C atoms and chains become graphite, so any other fragments can jam the face, and delay that by over 100 K."}, {"member": "SiH4", "note": "None up to 923 K in rev-vdW-DF2, r²SCAN+rVV10, optB88-vdW and RPBE. Any metal from the precursor by itself grows at this compound face's rates, though it would soon cover the face, so such growth may be false. The precursor's carbon has no sink in the model's main runs, so any that stays shuts the face, and limits the growth by assumption. A lack of deposition by the precursor alone, or a window's upper end, is therefore no sign that it's stable. In the other limit, if its carbon can also become graphite with no barrier, which may be too easy, the precursor alone first goes on depositing at 625 °C in rev-vdW-DF2. Only bare C atoms and chains become graphite, so any other fragments can jam the face, and delay that by over 100 K. Growth counts as self-limited at 225 °C in RPBE, though it's unlimited at a lower temperature. Only thresholds tell the two apart, so it may still rise in step with the dose. Near or below the simulated amounts of N*, DFT's layers rebuild the face or react, so their saturation is unsure, and a real face may go on reacting."}, {"member": "SiH4 and then H2", "note": "None up to 923 K in rev-vdW-DF2, r²SCAN+rVV10, optB88-vdW and RPBE. Any metal from the precursor by itself grows at this compound face's rates, though it would soon cover the face, so such growth may be false. The precursor's carbon has no sink in the model's main runs, so any that stays shuts the face, and limits the growth by assumption. A lack of deposition by the precursor alone, or a window's upper end, is therefore no sign that it's stable. In the other limit, if its carbon can also become graphite with no barrier, which may be too easy, the precursor alone first goes on depositing at 625 °C in rev-vdW-DF2. Only bare C atoms and chains become graphite, so any other fragments can jam the face, and delay that by over 100 K. Growth counts as self-limited at 225 to 425 °C in RPBE, though it's unlimited at a lower temperature. Only thresholds tell the two apart, so it may still rise in step with the dose."}, {"member": "SiHCl3 and then H2", "note": "None up to 923 K in rev-vdW-DF2, r²SCAN+rVV10, optB88-vdW and RPBE. Any metal from the precursor by itself grows at this compound face's rates, though it would soon cover the face, so such growth may be false. The precursor's carbon has no sink in the model's main runs, so any that stays shuts the face, and limits the growth by assumption. A lack of deposition by the precursor alone, or a window's upper end, is therefore no sign that it's stable. In the other limit, if its carbon can also become graphite with no barrier, which may be too easy, the precursor alone first goes on depositing at 625 °C in rev-vdW-DF2. Only bare C atoms and chains become graphite, so any other fragments can jam the face, and delay that by over 100 K. Growth counts as self-limited at 225 to 425 °C in RPBE, though it's unlimited at a lower temperature. Only thresholds tell the two apart, so it may still rise in step with the dose. Near or below the simulated amounts of Ni*, DFT's layers rebuild the face or react, so their saturation is unsure, and a real face may go on reacting."}]}, {"quantity": "the width of the film's window of self-limited growth up to 400 °C, in K (25 for each temperature in it)", "methods_and_checks": ["Our own mean-field simulations of thermal ALD on one face of the film, every 25 °C from 50 to 650 °C, with rate constants from plane-wave DFT: rev-vdW-DF2's structures and vibrations, and each functional's single points. Doses are 10 Pa of the precursor for 2 s and 100 Pa of each co-reactant for 10 s. optB88-vdW is close kin to rev-vdW-DF2, and RPBE has no dispersion, which can give a molecule a false barrier to landing. The model has only the film's own surface and buries free carbon only where a quantity says so, so it can miss the decomposition that ends a real window. It assumes that by-products never return, so that an uphill cycle can run, that a dose of Si or B limits itself, and that just one layer of a compound film can react in a cycle, and mixes freely. It also assumes that H and a co-reactant's own species don't crowd the precursor's, though in DFT's layers they do. Many windows rest on that, so a note gives rev-vdW-DF2's value with shared crowding where it differs. Each cycle has its own list of steps, whose choice can change a carbon-bearing precursor's growth hundreds of times, and decide whether there is any. A full layer can jam, since a step's products need their whole size in it, which can give a false lack of growth. Growth can be very sensitive to those sizes: making one residue 7% smaller cut one cycle's a hundredfold, and giving fragments that differ only in H their own sizes, in place of one, moved some onsets by over 200 K, in several functionals alike. Growth counts as the film's where it's near its composition, the precursor doesn't go on depositing with its residues, and no one foreign solid stays favoured, with over one atom a nm² of its foreign elements on the face, through all the doses (in unlimited growth, the precursor's) of the last cycle, or of most of the last ones where they swing. One usually is after some dose, so a real film may be impure. Growth doesn't count as self-limited where a longer dose of the precursor, or of a co-reactant with Al or Zn, was found to raise the deposit steeply, to several layers. All four functionals put every checked deposition from a halide, a carbonyl or RuO4 too far uphill, by about half of its enthalpy's mean size, so a lack of growth, or etching, may be false even where they agree. This model missed our pass mark against published processes (70% of each outcome right, and temperatures within 50 K, better than guessing their median and 75% in order). So did an earlier version, whose cases guided its changes. It ran at its own doses, on flat faces, and is fitted to no case, but wasn't built blind to any. Growth counted, self-limited or not, at any temperature that the paper tried, unless one foreign solid stayed favoured. The figures are rev-vdW-DF2's. Its new cases are too few for a pass. Of 6 processes that grew the metal, it grew it in 3, but all of those are just old cases with one more dose. In 6 that grew an oxide or a nitride, it grew no metal, but nothing else either. For 7 precursors, its temperatures of decomposition were a mean 219 K from the published ones (42% of the absolute temperature; +162 K with its sign), or 120 K (23%; +40 K) if their carbon can become graphite, against 85 K for guessing their median. Many of the published ones are only upper bounds, and one is disputed. On the old cases, which are no test of the changes, it grew the metal in 19 of the 24 that did (RPBE in 4, and rev-vdW-DF2 in 2 if every adsorbate crowds every other), and wrongly in 3 of the 11 that didn't. It was off by 78 K (16%; +58 K) in 18 lowest reported temperatures of growth, against 47 K for guessing, and by 267 K (50%; +255 K) in 8 of decomposition, or 126 K (24%; +37 K) with graphite, against 86 K. Temperatures outside 50 to 650 °C count as those ends, and without graphite 9 of the 15 precursors didn't decompose below 650 °C. Most of the processes that grew the metal burn the ligands of Ru, Rh or Ir, and none confirms the model's growth from a chloride, or of a silicide or an aluminide. The model also missed our pass mark on published processes for Co, Cu, Ni, Pt, W and four nitrides, with no silicide or aluminide among them. They were listed beforehand, but the model was then changed after runs on closely related cycles, and a few weren't calculated. In rev-vdW-DF2 it grew the metal in 13 of 15 that did (7 if every adsorbate crowds every other, and 4 in RPBE), though two of those were only a Cu precursor's own decomposition. The count stayed at 13 until more of nitrogen's steps were added, which made it 14, but that came after these results had been seen, so the gain is no test. It grew the metal in just 2 of 12 more that had been set aside as poorer tests. It grew a conducting nitride in 2 of 10 that did, and only from 450 °C. Of 28 that gave an oxide, another nitride or nothing, it wrongly grew the conductor in 11 (4 with that crowding), and nothing in 14. With O₂ or O₃ as the only co-reactant, all 12 processes of Co, Cu, Ni and W really gave oxides, but it gave the metal in 7. It was off by a mean 122 K (23% of the absolute temperature; +89 K with its sign) in 11 lowest reported temperatures of growth, most of all on the nitrides, against 79 K for guessing their median. In 11 temperatures of decomposition, many only bounds and none on Cu or Ni, it was off by 264 K (51%; +264 K), or 135 K (26%; +84 K) with graphite, against 66 K. Those figures count as 650 °C the 2 that didn't grow below that, and the 7 that didn't decompose (1 with graphite)."], "members": [{"member": "Si2Cl6 and then H2", "note": "At 550 °C in r²SCAN+rVV10 the deposit's ratio of Si to Ni is over an eighth off 1, so some or all of it is another silicide or the metal, though it counts as NiSi. Any metal from the precursor by itself grows at this compound face's rates, though it would soon cover the face, so such growth may be false. The precursor's carbon has no sink in the model's main runs, so any that stays shuts the face, and limits the growth by assumption. A lack of deposition by the precursor alone, or a window's upper end, is therefore no sign that it's stable. In the other limit, if its carbon can also become graphite with no barrier, which may be too easy, the precursor alone first goes on depositing at 625 °C in rev-vdW-DF2. Only bare C atoms and chains become graphite, so any other fragments can jam the face, and delay that by over 100 K. Growth counts as self-limited at 225 to 425 °C in RPBE, though it's unlimited at a lower temperature. Only thresholds tell the two apart, so it may still rise in step with the dose.", "rev-vdW-DF2": 0.0, "r²SCAN+rVV10": 0.0, "optB88-vdW": 0.0, "RPBE": 0.0}, {"member": "Si2H6", "note": "Any metal from the precursor by itself grows at this compound face's rates, though it would soon cover the face, so such growth may be false. The precursor's carbon has no sink in the model's main runs, so any that stays shuts the face, and limits the growth by assumption. A lack of deposition by the precursor alone, or a window's upper end, is therefore no sign that it's stable. In the other limit, if its carbon can also become graphite with no barrier, which may be too easy, the precursor alone first goes on depositing at 625 °C in rev-vdW-DF2. Only bare C atoms and chains become graphite, so any other fragments can jam the face, and delay that by over 100 K. Growth counts as self-limited at 225 °C in RPBE, though it's unlimited at a lower temperature. Only thresholds tell the two apart, so it may still rise in step with the dose. Near or below the simulated amounts of N*, DFT's layers rebuild the face or react, so their saturation is unsure, and a real face may go on reacting.", "rev-vdW-DF2": 0.0, "r²SCAN+rVV10": 0.0, "optB88-vdW": 0.0, "RPBE": 0.0}, {"member": "Si3H8", "note": "Any metal from the precursor by itself grows at this compound face's rates, though it would soon cover the face, so such growth may be false. The precursor's carbon has no sink in the model's main runs, so any that stays shuts the face, and limits the growth by assumption. A lack of deposition by the precursor alone, or a window's upper end, is therefore no sign that it's stable. In the other limit, if its carbon can also become graphite with no barrier, which may be too easy, the precursor alone first goes on depositing at 625 °C in rev-vdW-DF2. Only bare C atoms and chains become graphite, so any other fragments can jam the face, and delay that by over 100 K. Growth counts as self-limited at 225 °C in RPBE, though it's unlimited at a lower temperature. Only thresholds tell the two apart, so it may still rise in step with the dose. Near or below the simulated amounts of N*, DFT's layers rebuild the face or react, so their saturation is unsure, and a real face may go on reacting.", "rev-vdW-DF2": 0.0, "r²SCAN+rVV10": 0.0, "optB88-vdW": 0.0, "RPBE": 0.0}, {"member": "SiCl4 and then H2", "note": "Any metal from the precursor by itself grows at this compound face's rates, though it would soon cover the face, so such growth may be false. The precursor's carbon has no sink in the model's main runs, so any that stays shuts the face, and limits the growth by assumption. A lack of deposition by the precursor alone, or a window's upper end, is therefore no sign that it's stable. In the other limit, if its carbon can also become graphite with no barrier, which may be too easy, the precursor alone first goes on depositing at 625 °C in rev-vdW-DF2. Only bare C atoms and chains become graphite, so any other fragments can jam the face, and delay that by over 100 K. Growth counts as self-limited at 225 to 425 °C in RPBE, though it's unlimited at a lower temperature. Only thresholds tell the two apart, so it may still rise in step with the dose. At 225 °C in rev-vdW-DF2, where no growth is given, Ni starts to deposit within 200 more cycles, though perhaps not as the pure film. A functional was run so long at one temperature at most, so growth may start late at others too. Near or below the simulated amounts of Ni*, DFT's layers rebuild the face or react, so their saturation is unsure, and a real face may go on reacting.", "rev-vdW-DF2": 0.0, "r²SCAN+rVV10": 0.0, "optB88-vdW": 0.0, "RPBE": 0.0}, {"member": "SiH2Cl2", "note": "At 350 and 475 to 500 °C in RPBE the deposit's ratio of Si to Ni is over an eighth off 1, so some or all of it is another silicide or the metal, though it counts as NiSi. Any metal from the precursor by itself grows at this compound face's rates, though it would soon cover the face, so such growth may be false. The precursor's carbon has no sink in the model's main runs, so any that stays shuts the face, and limits the growth by assumption. A lack of deposition by the precursor alone, or a window's upper end, is therefore no sign that it's stable. In the other limit, if its carbon can also become graphite with no barrier, which may be too easy, the precursor alone first goes on depositing at 625 °C in rev-vdW-DF2. Only bare C atoms and chains become graphite, so any other fragments can jam the face, and delay that by over 100 K. Growth counts as self-limited at 225 to 400 °C in RPBE, though it's unlimited at a lower temperature. Only thresholds tell the two apart, so it may still rise in step with the dose. Near or below the simulated amounts of N*, DFT's layers rebuild the face or react, so their saturation is unsure, and a real face may go on reacting.", "rev-vdW-DF2": 0.0, "r²SCAN+rVV10": 0.0, "optB88-vdW": 0.0}, {"member": "SiH2I2", "note": "At 425 to 450 °C in RPBE the deposit's ratio of Si to Ni is over an eighth off 1, so some or all of it is another silicide or the metal, though it counts as NiSi. Any metal from the precursor by itself grows at this compound face's rates, though it would soon cover the face, so such growth may be false. The precursor's carbon has no sink in the model's main runs, so any that stays shuts the face, and limits the growth by assumption. A lack of deposition by the precursor alone, or a window's upper end, is therefore no sign that it's stable. In the other limit, if its carbon can also become graphite with no barrier, which may be too easy, the precursor alone first goes on depositing at 625 °C in rev-vdW-DF2. Only bare C atoms and chains become graphite, so any other fragments can jam the face, and delay that by over 100 K. Growth counts as self-limited at 225 to 400 °C in RPBE, though it's unlimited at a lower temperature. Only thresholds tell the two apart, so it may still rise in step with the dose. Near or below the simulated amounts of N*, DFT's layers rebuild the face or react, so their saturation is unsure, and a real face may go on reacting.", "rev-vdW-DF2": 0.0, "r²SCAN+rVV10": 0.0, "optB88-vdW": 0.0}, {"member": "SiH3CH3", "note": "Any metal from the precursor by itself grows at this compound face's rates, though it would soon cover the face, so such growth may be false. The precursor's carbon has no sink in the model's main runs, so any that stays shuts the face, and limits the growth by assumption. A lack of deposition by the precursor alone, or a window's upper end, is therefore no sign that it's stable. In the other limit, if its carbon can also become graphite with no barrier, which may be too easy, the precursor alone first goes on depositing at 625 °C in rev-vdW-DF2. Only bare C atoms and chains become graphite, so any other fragments can jam the face, and delay that by over 100 K.", "rev-vdW-DF2": 0.0, "r²SCAN+rVV10": 0.0, "optB88-vdW": 0.0, "RPBE": 0.0}, {"member": "SiH3Cl", "note": "Any metal from the precursor by itself grows at this compound face's rates, though it would soon cover the face, so such growth may be false. The precursor's carbon has no sink in the model's main runs, so any that stays shuts the face, and limits the growth by assumption. A lack of deposition by the precursor alone, or a window's upper end, is therefore no sign that it's stable. In the other limit, if its carbon can also become graphite with no barrier, which may be too easy, the precursor alone first goes on depositing at 625 °C in rev-vdW-DF2. Only bare C atoms and chains become graphite, so any other fragments can jam the face, and delay that by over 100 K. Growth counts as self-limited at 225 to 250 °C in RPBE, though it's unlimited at a lower temperature. Only thresholds tell the two apart, so it may still rise in step with the dose. Near or below the simulated amounts of N*, DFT's layers rebuild the face or react, so their saturation is unsure, and a real face may go on reacting.", "rev-vdW-DF2": 0.0, "r²SCAN+rVV10": 0.0, "optB88-vdW": 0.0, "RPBE": 0.0}, {"member": "SiH3N(CH3)2", "note": "At 375 to 400 °C in RPBE the deposit's ratio of Si to Ni is over an eighth off 1, so some or all of it is another silicide or the metal, though it counts as NiSi. Any metal from the precursor by itself grows at this compound face's rates, though it would soon cover the face, so such growth may be false. At 400 to 450 °C in rev-vdW-DF2; 525 °C in r²SCAN+rVV10; 350 to 400 °C in optB88-vdW; 275 to 375 °C in RPBE the deposit rises in step with the precursor's dose, though the precursor alone deposits almost nothing. That run has only the shared steps, and may crowd the precursor's own O, N or Si differently, so either result may be false. The precursor's carbon has no sink in the model's main runs, so any that stays shuts the face, and limits the growth by assumption. A lack of deposition by the precursor alone, or a window's upper end, is therefore no sign that it's stable. In the other limit, if its carbon can also become graphite with no barrier, which may be too easy, the precursor alone first goes on depositing at 625 °C in rev-vdW-DF2. Only bare C atoms and chains become graphite, so any other fragments can jam the face, and delay that by over 100 K.", "rev-vdW-DF2": 0.0, "r²SCAN+rVV10": 0.0, "optB88-vdW": 0.0, "RPBE": 0.0}, {"member": "SiH4", "note": "Any metal from the precursor by itself grows at this compound face's rates, though it would soon cover the face, so such growth may be false. The precursor's carbon has no sink in the model's main runs, so any that stays shuts the face, and limits the growth by assumption. A lack of deposition by the precursor alone, or a window's upper end, is therefore no sign that it's stable. In the other limit, if its carbon can also become graphite with no barrier, which may be too easy, the precursor alone first goes on depositing at 625 °C in rev-vdW-DF2. Only bare C atoms and chains become graphite, so any other fragments can jam the face, and delay that by over 100 K. Growth counts as self-limited at 225 °C in RPBE, though it's unlimited at a lower temperature. Only thresholds tell the two apart, so it may still rise in step with the dose. Near or below the simulated amounts of N*, DFT's layers rebuild the face or react, so their saturation is unsure, and a real face may go on reacting.", "rev-vdW-DF2": 0.0, "r²SCAN+rVV10": 0.0, "optB88-vdW": 0.0, "RPBE": 0.0}, {"member": "SiH4 and then H2", "note": "Any metal from the precursor by itself grows at this compound face's rates, though it would soon cover the face, so such growth may be false. The precursor's carbon has no sink in the model's main runs, so any that stays shuts the face, and limits the growth by assumption. A lack of deposition by the precursor alone, or a window's upper end, is therefore no sign that it's stable. In the other limit, if its carbon can also become graphite with no barrier, which may be too easy, the precursor alone first goes on depositing at 625 °C in rev-vdW-DF2. Only bare C atoms and chains become graphite, so any other fragments can jam the face, and delay that by over 100 K. Growth counts as self-limited at 225 to 425 °C in RPBE, though it's unlimited at a lower temperature. Only thresholds tell the two apart, so it may still rise in step with the dose.", "rev-vdW-DF2": 0.0, "r²SCAN+rVV10": 0.0, "optB88-vdW": 0.0, "RPBE": 0.0}, {"member": "SiHCl3 and then H2", "note": "Any metal from the precursor by itself grows at this compound face's rates, though it would soon cover the face, so such growth may be false. The precursor's carbon has no sink in the model's main runs, so any that stays shuts the face, and limits the growth by assumption. A lack of deposition by the precursor alone, or a window's upper end, is therefore no sign that it's stable. In the other limit, if its carbon can also become graphite with no barrier, which may be too easy, the precursor alone first goes on depositing at 625 °C in rev-vdW-DF2. Only bare C atoms and chains become graphite, so any other fragments can jam the face, and delay that by over 100 K. Growth counts as self-limited at 225 to 425 °C in RPBE, though it's unlimited at a lower temperature. Only thresholds tell the two apart, so it may still rise in step with the dose. Near or below the simulated amounts of Ni*, DFT's layers rebuild the face or react, so their saturation is unsure, and a real face may go on reacting.", "rev-vdW-DF2": 0.0, "r²SCAN+rVV10": 0.0, "optB88-vdW": 0.0, "RPBE": 0.0}]}]}